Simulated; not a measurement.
{"series": "added HF, on a rearranged form of amorphous Al₂O₃ with OH", "what_changes": "the coverage", "about": "These values are gathered from the members' own records, and the series may have further members that aren't given here. A pair of members is compared in the methods that have both. The methods disagree on it if two put it in opposite orders, each by more than any stated margin, and it's otherwise too close to tell if one is within that margin. Signs are counted likewise. A percentage is null where the mean size is within the margin. Agreement between methods doesn't show that they're right.", "quantities": [{"quantity": "the mean energy of HF(g) → HF(surface, split or whole), in eV", "methods_and_checks": ["r²SCAN+rVV10, on the lowest structures that a search on learned potentials and DFT's relaxations found. A mean or a change counts from the starting surface. RPBE, rev-vdW-DF2 and HSE06 are single points on the r²SCAN+rVV10 structures and lattice, and of those only rev-vdW-DF2 has dispersion. The cell keeps the untreated lattice, so a modified layer can be strained. Energies have no zero-point, thermal or spin–orbit terms, and none is a barrier. These values haven't been checked against measurements. The starting surface is a rearranged form, which a search with nothing added found below the surface as it was first made."], "members": [{"member": "0.9 per nm²", "note": "Back bonds broken in the cell: 1. Added atoms that lie beneath a neighbour, other than H on N, O or a halogen: 0. Still whole: 0 of the 1 HF.", "r²SCAN+rVV10": -1.93, "RPBE": -1.4, "rev-vdW-DF2": -1.75, "HSE06": -1.76}, {"member": "1.8 per nm²", "note": "Back bonds broken in the cell: 2. Added atoms that lie beneath a neighbour, other than H on N, O or a halogen: 0. Atoms other than H, N, O, S and halogens that lie over 1.2 Å from the starting places that they best match: 1 Al (up to 1.2 Å). Still whole: 0 of the 2 HF. New bonds to the starting surface's terminal groups aren't counted, though those can take part.", "r²SCAN+rVV10": -1.64, "RPBE": -1.12, "rev-vdW-DF2": -1.44, "HSE06": -1.44}, {"member": "3.6 per nm²", "note": "Back bonds broken in the cell: 6. Added atoms that lie beneath a neighbour, other than H on N, O or a halogen: 0. Atoms other than H, N, O, S and halogens that lie over 1.2 Å from the starting places that they best match: 3 Al (up to 1.8 Å). Still whole: 0 of the 4 HF. New bonds among the surface's own atoms: 2 Al–O. New bonds to the starting surface's terminal groups aren't counted, though those can take part.", "r²SCAN+rVV10": -1.57, "RPBE": -1.04, "rev-vdW-DF2": -1.38, "HSE06": -1.35}, {"member": "5.4 per nm²", "note": "Back bonds broken in the cell: 8 (1 of them to the starting surface's bridging OH, NHₓ or F). Added atoms that lie beneath a neighbour, other than H on N, O or a halogen: 0. Atoms other than H, N, O, S and halogens that lie over 1.2 Å from the starting places that they best match: 2 Al (up to 2.7 Å). Still whole: 0 of the 6 HF. New bonds among the surface's own atoms: 8 Al–O. These changes count from the rearranged start. Of the back bonds of the surface as it was first made it breaks fewer (5), so some may only undo that rearrangement. New bonds to the starting surface's terminal groups aren't counted, though those can take part. Formed, and still on the surface: 2 H₂O (1 bonded to an atom of the surface).", "r²SCAN+rVV10": -1.46, "RPBE": -0.74, "rev-vdW-DF2": -1.22, "HSE06": -1.2}, {"member": "7.2 per nm²", "note": "Back bonds broken in the cell: 7. Added atoms that lie beneath a neighbour, other than H on N, O or a halogen: 1. Atoms other than H, N, O, S and halogens that lie over 1.2 Å from the starting places that they best match: 2 Al (up to 2.2 Å; 2 lifted by over 1.5 Å, and at most 1.8). Still whole: 0 of the 8 HF. New bonds to the starting surface's terminal groups aren't counted, though those can take part. Formed, and still on the surface: 3 H₂O.", "r²SCAN+rVV10": -1.37, "RPBE": -0.88, "rev-vdW-DF2": -1.2, "HSE06": -1.16}], "agreement": {"margin": 0.03, "all methods": {"on_each_member's_sign": {"agree": 5, "disagree": 0}, "on_each_pair's_order": {"agree": 9, "disagree": 1}}, "RPBE against r²SCAN+rVV10": {"on_each_member's_sign": {"agree": 5, "disagree": 0}, "on_each_pair's_order": {"agree": 9, "disagree": 1}, "mean_difference": 0.558, "mean_absolute_difference_as_percent_of_the_mean_size": 35.0, "mean_absolute_difference_in_changes_between_members_as_percent_of_their_mean_size": 36.2}, "rev-vdW-DF2 against r²SCAN+rVV10": {"on_each_member's_sign": {"agree": 5, "disagree": 0}, "on_each_pair's_order": {"agree": 9, "disagree": 0, "too_close_to_tell": 1}, "mean_difference": 0.196, "mean_absolute_difference_as_percent_of_the_mean_size": 12.3, "mean_absolute_difference_in_changes_between_members_as_percent_of_their_mean_size": 12.3}, "HSE06 against r²SCAN+rVV10": {"on_each_member's_sign": {"agree": 5, "disagree": 0}, "on_each_pair's_order": {"agree": 10, "disagree": 0}, "mean_difference": 0.212, "mean_absolute_difference_as_percent_of_the_mean_size": 13.3, "mean_absolute_difference_in_changes_between_members_as_percent_of_their_mean_size": 15.4}}}, {"quantity": "the rise of the vacuum level over the slab's inside, in eV", "methods_and_checks": ["r²SCAN+rVV10, on the lowest structures that a search on learned potentials and DFT's relaxations found. A mean or a change counts from the starting surface. RPBE, rev-vdW-DF2 and HSE06 are single points on the r²SCAN+rVV10 structures and lattice, and of those only rev-vdW-DF2 has dispersion. The cell keeps the untreated lattice, so a modified layer can be strained. Energies have no zero-point, thermal or spin–orbit terms, and none is a barrier. These values haven't been checked against measurements. The starting surface is a rearranged form, which a search with nothing added found below the surface as it was first made. A rebuilt layer's shift of levels depends on the structure that its search ended in, which all the methods share. In 76 such layers a second search moved it by a mean 22% (0.24 eV) in r²SCAN+rVV10, and by up to 2 eV, with a change of sign. It moved 78 plain overlayers' shifts by a mean 4%, and seven of those by 0.05 to 0.5 eV."], "members": [{"member": "0.9 per nm²", "r²SCAN+rVV10": 0.08, "RPBE": 0.08, "rev-vdW-DF2": 0.06, "HSE06": 0.09}, {"member": "1.8 per nm²", "r²SCAN+rVV10": 0.45, "RPBE": 0.45, "rev-vdW-DF2": 0.43, "HSE06": 0.46}, {"member": "3.6 per nm²", "r²SCAN+rVV10": 0.85, "RPBE": 0.84, "rev-vdW-DF2": 0.81, "HSE06": 0.88}, {"member": "5.4 per nm²", "r²SCAN+rVV10": 0.48, "RPBE": 0.49, "rev-vdW-DF2": 0.46, "HSE06": 0.52}, {"member": "7.2 per nm²", "r²SCAN+rVV10": 1.61, "RPBE": 1.58, "rev-vdW-DF2": 1.54, "HSE06": 1.67}], "agreement": {"margin": 0.03, "all methods": {"on_each_member's_sign": {"agree": 5, "disagree": 0}, "on_each_pair's_order": {"agree": 9, "disagree": 0, "too_close_to_tell": 1}}, "RPBE against r²SCAN+rVV10": {"on_each_member's_sign": {"agree": 5, "disagree": 0}, "on_each_pair's_order": {"agree": 9, "disagree": 0, "too_close_to_tell": 1}, "mean_difference": -0.006, "mean_absolute_difference_as_percent_of_the_mean_size": 1.4, "mean_absolute_difference_in_changes_between_members_as_percent_of_their_mean_size": 2.6}, "rev-vdW-DF2 against r²SCAN+rVV10": {"on_each_member's_sign": {"agree": 5, "disagree": 0}, "on_each_pair's_order": {"agree": 9, "disagree": 0, "too_close_to_tell": 1}, "mean_difference": -0.034, "mean_absolute_difference_as_percent_of_the_mean_size": 4.9, "mean_absolute_difference_in_changes_between_members_as_percent_of_their_mean_size": 3.5}, "HSE06 against r²SCAN+rVV10": {"on_each_member's_sign": {"agree": 5, "disagree": 0}, "on_each_pair's_order": {"agree": 9, "disagree": 0, "too_close_to_tell": 1}, "mean_difference": 0.03, "mean_absolute_difference_as_percent_of_the_mean_size": 4.3, "mean_absolute_difference_in_changes_between_members_as_percent_of_their_mean_size": 3.8}}}, {"quantity": "the energy to take off H₂O(g), in eV", "methods_and_checks": ["r²SCAN+rVV10. Each value is one local removal from the lowest structure that a search found, with ligands from within 5 Å. What stays behind was only relaxed, so a value is an upper bound, and can jump by several eV between members with the atom that was within reach and how well its hole heals. All the methods share those structures, so their agreement doesn't make such a jump a trend in etching. None has been checked against a measurement. RPBE, rev-vdW-DF2 and HSE06 are single points on the r²SCAN+rVV10 structures and lattice, and of those only rev-vdW-DF2 has dispersion. The cell keeps the untreated lattice, so a modified layer can be strained. Energies have no zero-point, thermal or spin–orbit terms, and none is a barrier."], "members": [{"member": "0.9 per nm²", "note": "Bonds cut: 1 Al–O. It had 2 of its 2 ligands already.", "r²SCAN+rVV10": 1.26, "RPBE": 0.56, "rev-vdW-DF2": 1.11, "HSE06": 0.93}, {"member": "1.8 per nm²", "note": "Bonds cut: 1 Al–O. It had 2 of its 2 ligands already. With the rest in its lowest known form it would be 0.84 eV in r²SCAN+rVV10.", "r²SCAN+rVV10": 1.2, "RPBE": 0.47, "rev-vdW-DF2": 1.04, "HSE06": 0.84}, {"member": "3.6 per nm²", "note": "Bonds cut: 1 Al–O. It had 2 of its 2 ligands already. With the rest in its lowest known form it would be 1.01 eV in r²SCAN+rVV10.", "r²SCAN+rVV10": 1.32, "RPBE": 0.5, "rev-vdW-DF2": 1.13, "HSE06": 0.94}, {"member": "5.4 per nm²", "note": "Bonds cut: none. It had 2 of its 2 ligands already.", "r²SCAN+rVV10": 1.02, "RPBE": 0.58, "rev-vdW-DF2": 0.96, "HSE06": 0.79}, {"member": "7.2 per nm²", "note": "Bonds cut: none. It had 2 of its 2 ligands already.", "r²SCAN+rVV10": 0.78, "RPBE": 0.35, "rev-vdW-DF2": 0.7, "HSE06": 0.61}], "agreement": {"margin": 0.03, "all methods": {"on_each_member's_sign": {"agree": 5, "disagree": 0}, "on_each_pair's_order": {"agree": 5, "disagree": 3, "too_close_to_tell": 2}}, "RPBE against r²SCAN+rVV10": {"on_each_member's_sign": {"agree": 5, "disagree": 0}, "on_each_pair's_order": {"agree": 5, "disagree": 3, "too_close_to_tell": 2}, "mean_difference": -0.624, "mean_absolute_difference_as_percent_of_the_mean_size": 55.9, "mean_absolute_difference_in_changes_between_members_as_percent_of_their_mean_size": 81.1}, "rev-vdW-DF2 against r²SCAN+rVV10": {"on_each_member's_sign": {"agree": 5, "disagree": 0}, "on_each_pair's_order": {"agree": 9, "disagree": 0, "too_close_to_tell": 1}, "mean_difference": -0.128, "mean_absolute_difference_as_percent_of_the_mean_size": 11.5, "mean_absolute_difference_in_changes_between_members_as_percent_of_their_mean_size": 25.8}, "HSE06 against r²SCAN+rVV10": {"on_each_member's_sign": {"agree": 5, "disagree": 0}, "on_each_pair's_order": {"agree": 9, "disagree": 0, "too_close_to_tell": 1}, "mean_difference": -0.294, "mean_absolute_difference_as_percent_of_the_mean_size": 26.3, "mean_absolute_difference_in_changes_between_members_as_percent_of_their_mean_size": 41.7}}}, {"quantity": "the energy to take off AlF₃(g), in eV", "methods_and_checks": ["r²SCAN+rVV10. Each value is one local removal from the lowest structure that a search found, with ligands from within 5 Å. What stays behind was only relaxed, so a value is an upper bound, and can jump by several eV between members with the atom that was within reach and how well its hole heals. All the methods share those structures, so their agreement doesn't make such a jump a trend in etching. None has been checked against a measurement. RPBE, rev-vdW-DF2 and HSE06 are single points on the r²SCAN+rVV10 structures and lattice, and of those only rev-vdW-DF2 has dispersion. The cell keeps the untreated lattice, so a modified layer can be strained. Energies have no zero-point, thermal or spin–orbit terms, and none is a barrier."], "members": [{"member": "3.6 per nm²", "note": "Bonds cut: 4 Al–O and 4 Al–F. It had none of its 3 ligands, and took 3 from other atoms.", "r²SCAN+rVV10": 4.53, "RPBE": 2.85, "rev-vdW-DF2": 3.86, "HSE06": 3.9}, {"member": "5.4 per nm²", "note": "Bonds cut: 2 Al–O and 1 Al–F. It had 3 of its 3 ligands already.", "r²SCAN+rVV10": 3.75, "RPBE": 2.4, "rev-vdW-DF2": 3.28, "HSE06": 3.18}, {"member": "7.2 per nm²", "note": "Bonds cut: 1 Al–O and 2 Al–F. It had 3 of its 3 ligands already.", "r²SCAN+rVV10": 3.34, "RPBE": 2.13, "rev-vdW-DF2": 2.88, "HSE06": 2.84}], "agreement": {"margin": 0.03, "all methods": {"on_each_member's_sign": {"agree": 3, "disagree": 0}, "on_each_pair's_order": {"agree": 3, "disagree": 0}}, "RPBE against r²SCAN+rVV10": {"on_each_member's_sign": {"agree": 3, "disagree": 0}, "on_each_pair's_order": {"agree": 3, "disagree": 0}, "mean_difference": -1.41, "mean_absolute_difference_as_percent_of_the_mean_size": 36.5, "mean_absolute_difference_in_changes_between_members_as_percent_of_their_mean_size": 39.5}, "rev-vdW-DF2 against r²SCAN+rVV10": {"on_each_member's_sign": {"agree": 3, "disagree": 0}, "on_each_pair's_order": {"agree": 3, "disagree": 0}, "mean_difference": -0.533, "mean_absolute_difference_as_percent_of_the_mean_size": 13.8, "mean_absolute_difference_in_changes_between_members_as_percent_of_their_mean_size": 17.6}, "HSE06 against r²SCAN+rVV10": {"on_each_member's_sign": {"agree": 3, "disagree": 0}, "on_each_pair's_order": {"agree": 3, "disagree": 0}, "mean_difference": -0.567, "mean_absolute_difference_as_percent_of_the_mean_size": 14.6, "mean_absolute_difference_in_changes_between_members_as_percent_of_their_mean_size": 10.9}}}]}